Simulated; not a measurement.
{"material": "amorphous Si₈₅Sc₁₀Y₅ oxide", "family": "silicate, aluminate and oxynitride glasses", "design": {"Al": 0, "Mg": 0, "Sr": 0, "La": 0, "Y": 5, "Sc": 10, "Ta": 0, "Ti": 0, "nitrogen": 0}, "nominal_atomic_percent": {"Si": 29.06, "Sc": 3.42, "Y": 1.71, "O": 65.81}, "method": "One small cell of this glass, which a learned potential quenched from the melt. r²SCAN in the DFT code relaxed the atoms without spin, in a cell whose volume the potential had set, and HSE06 was run on the result. A gap lies between a cell's highest filled and lowest empty levels at Γ, so tail and defect states count. The formation energy is from the elements' crystals and O₂ and N₂ molecules, with no correction. The quench is many orders of magnitude faster than any real melt's, and the glass has no hydrogen or pores, so a deposited film may be denser or lighter. This composition may crystallise or unmix when it is really melted.", "check_against_measurements": "None of these values has been checked against measurements.", "atoms_in_the_cell": {"O": 52, "Sc": 2, "Si": 23, "Y": 2}, "shows_crystalline_order": false, "formation_energy_ev_per_atom": -3.004, "r2scan_gap_ev": 4.769, "hse06_gap_ev": 6.188, "relaxation": {"converged": true, "steps": 6, "energy_change_ev": -0.098, "largest_force_left_ev_per_angstrom": 0.04}, "structure_from_the_learned_potential": {"cubic_cell_side_angstrom": 10.629, "positions_angstrom": {"O": [[1.753, 3.844, 5.617], [3.93, 2.197, 1.66], [0.287, 9.312, 6.288], [6.336, 8.773, 7.076], [3.665, 8.814, 5.467], [6.234, 10.45, 9.076], [0.679, 9.139, 3.5], [1.285, 10.263, 8.579], [2.662, 1.517, 9.926], [3.037, 8.054, 2.986], [6.512, 5.735, 6.496], [8.109, 1.311, 10.258], [4.888, 8.602, 0.891], [5.912, 3.08, 6.045], [3.854, 3.929, 10.331], [10.512, 4.234, 7.368], [4.04, 6.855, 7.268], [2.381, 4.392, 8.128], [5.817, 3.834, 2.72], [0.708, 3.214, 3.368], [8.522, 7.397, 10.607], [8.903, 9.019, 4.685], [0.183, 0.554, 4.519], [2.695, 6.901, 0.693], [8.787, 6.001, 8.46], [5.661, 2.136, 9.967], [0.008, 1.496, 9.753], [5.256, 0.604, 6.622], [3.297, 3.882, 3.544], [4.846, 1.804, 4.137], [6.429, 4.47, 0.253], [5.257, 9.454, 3.34], [9.712, 2.56, 1.331], [0.407, 6.399, 9.859], [7.623, 5.881, 2.08], [8.004, 3.712, 7.373], [6.293, 0.116, 1.094], [9.204, 3.691, 9.664], [7.348, 8.482, 2.122], [5.65, 4.342, 8.395], [9.977, 8.4, 8.585], [1.416, 2.044, 7.57], [1.88, 7.959, 7.64], [1.432, 5.734, 3.672], [9.905, 7.304, 2.181], [4.738, 6.671, 9.795], [1.038, 0.94, 2.036], [7.129, 0.787, 4.949], [4.004, 9.415, 7.985], [5.031, 6.137, 1.799], [1.606, 3.274, 0.915], [2.842, 10.603, 3.716]], "Sc": [[1.32, 7.189, 2.395], [5.859, 6.821, 8.005]], "Si": [[1.374, 1.205, 8.951], [3.023, 2.677, 0.392], [1.267, 0.087, 3.374], [9.178, 4.421, 8.22], [0.619, 9.027, 7.82], [5.418, 3.722, 9.878], [9.635, 7.033, 9.456], [6.256, 5.074, 1.759], [8.42, 7.261, 1.624], [9.392, 2.268, 10.39], [6.579, 0.842, 10.284], [4.31, 7.091, 0.698], [5.84, 1.602, 5.414], [0.575, 2.52, 1.941], [5.98, 9.325, 1.804], [10.35, 9.608, 4.828], [5.488, 10.041, 7.716], [4.477, 2.928, 3.035], [3.38, 8.278, 6.981], [6.524, 4.217, 6.975], [3.654, 9.187, 3.865], [1.389, 3.634, 7.157], [1.793, 4.234, 4.064]], "Y": [[6.925, 9.338, 4.973], [2.487, 6.142, 9.19]]}}, "structure_relaxed_by_dft": {"cubic_cell_side_angstrom": 10.629, "positions_angstrom": {"O": [[1.759, 3.85, 5.628], [3.948, 2.175, 1.664], [0.247, 9.356, 6.285], [6.303, 8.742, 7.114], [3.68, 8.839, 5.467], [6.226, 10.455, 9.08], [0.697, 9.148, 3.523], [1.259, 10.274, 8.584], [2.666, 1.509, 9.922], [3.042, 8.047, 3.0], [6.503, 5.711, 6.496], [8.12, 1.29, 10.276], [4.863, 8.599, 0.881], [5.942, 3.052, 6.051], [3.876, 3.902, 10.348], [10.531, 4.236, 7.411], [4.012, 6.869, 7.236], [2.404, 4.407, 8.127], [5.821, 3.847, 2.709], [0.718, 3.211, 3.367], [8.502, 7.398, 10.588], [8.897, 9.033, 4.656], [0.172, 0.574, 4.519], [2.676, 6.888, 0.714], [8.782, 5.994, 8.459], [5.686, 2.14, 9.975], [0.018, 1.522, 9.761], [5.281, 0.56, 6.595], [3.302, 3.863, 3.547], [4.895, 1.803, 4.123], [6.441, 4.492, 0.249], [5.258, 9.456, 3.349], [9.722, 2.568, 1.338], [0.385, 6.39, 9.847], [7.639, 5.882, 2.075], [8.021, 3.696, 7.377], [6.28, 0.108, 1.096], [9.184, 3.692, 9.678], [7.33, 8.473, 2.105], [5.671, 4.351, 8.404], [9.968, 8.395, 8.573], [1.422, 2.051, 7.576], [1.866, 7.99, 7.608], [1.431, 5.722, 3.664], [9.906, 7.321, 2.144], [4.706, 6.683, 9.787], [1.056, 0.947, 2.045], [7.16, 0.757, 4.946], [3.983, 9.432, 7.998], [5.047, 6.15, 1.776], [1.63, 3.259, 0.915], [2.841, 10.616, 3.73]], "Sc": [[1.306, 7.184, 2.415], [5.811, 6.773, 7.987]], "Si": [[1.373, 1.214, 8.951], [3.041, 2.656, 0.393], [1.266, 0.103, 3.392], [9.18, 4.421, 8.233], [0.596, 9.041, 7.805], [5.434, 3.73, 9.887], [9.623, 7.031, 9.443], [6.265, 5.09, 1.754], [8.425, 7.26, 1.605], [9.389, 2.277, 10.406], [6.581, 0.836, 10.296], [4.286, 7.082, 0.691], [5.87, 1.577, 5.407], [0.59, 2.525, 1.938], [5.958, 9.308, 1.798], [10.331, 9.639, 4.807], [5.471, 10.031, 7.724], [4.496, 2.928, 3.029], [3.375, 8.308, 6.977], [6.545, 4.192, 6.985], [3.641, 9.197, 3.86], [1.402, 3.643, 7.177], [1.799, 4.227, 4.067]], "Y": [[6.917, 9.312, 4.995], [2.451, 6.182, 9.169]]}}, "run_times": ["a learned potential's quench at 7 K/ps in LAMMPS, 4 melts to a run, 4 runs (398 to 400 atoms): 4,187 to 4,237 s each on 4 vCPUs (AMD EPYC).", "a learned potential's quench of 6 small cells in LAMMPS (79 atoms): 218 s on 4 vCPUs (AMD EPYC).", "r²SCAN relaxation, 6 runs (79 atoms): 34 to 52 s each on 16 vCPUs (AMD EPYC, Intel Xeon).", "r²SCAN single point, 6 runs (79 atoms): 10 to 12 s each on 16 vCPUs (AMD EPYC).", "HSE06 single point, 6 runs (79 atoms): 21 to 22 s each on 16 vCPUs (AMD EPYC)."]}